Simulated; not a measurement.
{"material": "Pmmm KAuO₂(010) on F-43m InP(100)", "family": "junctions of semiconductors and insulators", "design": {"substrate": "InP", "film": "KAuO2", "fit": 1}, "method": "One abrupt interface between two stoichiometric slabs in vacuum, at 0 K, with the film strained to the substrate. Indices are on the axes of each space group's standard setting. Each crystal was relaxed beforehand in r²SCAN+rVV10 in VASP. The learned potential PET-MAD ranked its faces and endings, and with D3 chose the arrangement, and but for magnetic metals and some other magnets set the film's thinning and inner displacements and each slab's far face, which DFT holds as they are. r²SCAN+rVV10 in our DFT code (PAW, 480 eV, dipole correction) relaxed up to 6 Å on each side of the interface, and the same atoms of each slab alone, for up to three pairs of endings. The values are those of the pair with the highest work of separation less the cost of its two cuts, which is the potential's less what the bare slabs gain in DFT. Band edges are those of the unstrained bulk crystals in HSE06, plus any spin–orbit shift from r²SCAN in VASP, lined up by the atoms' potentials in each slab's middle, and followed to the interface along any field there.", "check_against_measurements": {"summary": "The valence offsets were compared with published measurements on 103 pairs, whatever face was measured, and the conduction offsets on 40, many of them derived from measured gaps. They were 0.91 and 0.93 eV off (root mean square). Half of the valence offsets were within 0.38 eV, but 19 missed by over 1 eV, and the worst by 3.9 eV. Sorted afterwards, those with a face that is said to be made neutral by a partly filled plane, or with a warning of a field, did no better than predicting no change, and those with a gap of over 6 eV were about 1.2 eV off. The work and the dipole are unchecked. About a fifth of the library was added after this comparison: most of its magnets, ordered alloys and semimetals, every crystal of over 24 atoms, and those with Pr, Nd or a noble gas.", "properties": {"valence offset": {"bar": "missed, with a mean error in a change of 0.92 eV, against a bar of 0.35 and 1.76 for predicting no change", "least_change_taken_as_resolved": "0.95 eV"}, "conduction offset": {"bar": "missed, with a mean error in a change of 0.70 eV, against a bar of 0.35 and 1.42 for predicting no change", "least_change_taken_as_resolved": "0.95 eV"}}}, "known_limit": "Our DFT code often warns that a k-mesh, which is shifted off Γ, lacks the crystal's symmetry. For 107 bulk crystals with that warning, the HSE06 gaps were within 0.1 eV of VASP's. Its effect on the slabs is untested.", "warnings": ["Nothing tests how far the two crystals would react in time, or whether this interface could be grown. Other faces, endings or oxygen contents can give very different values."], "caution": "Some of these results are doubtful; see the notes after them.", "substrate": {"formula": "InP", "space_group": "F-43m", "lattice_lengths_A": [5.886, 5.886, 5.886], "face": "(100)", "cells_in_the_ending": 2, "outer_planes_before_relaxing": "In, P₂ at 1.5 Å, In₂ at 2.9 Å", "on_the_relaxed_bare_face": "each element's outermost atom lies at a depth of 0.0 Å for In and 0.3 Å for P", "hse06_gap_eV": 1.38, "r2scan_rvv10_gap_without_spin_orbit_coupling_eV": 1.06, "spin_orbit_coupling_included": true, "bare_ionisation_energy_eV": 5.14, "bare_electron_affinity_eV": 3.76}, "film": {"formula": "KAuO2", "space_group": "Pmmm", "lattice_lengths_A": [3.025, 3.519, 5.806], "face": "(010)", "cells_in_the_ending": 2, "outer_planes_before_relaxing": "K, Au₂O₄ at 1.8 Å", "on_the_relaxed_bare_face": "each element's outermost atom lies at a depth of 0.0 Å for K, 1.5 Å for Au and 1.5 Å for O", "note": "The lattice lengths are the unstrained crystal's, and the bare levels the strained film's.", "hse06_gap_eV": 2.9, "r2scan_rvv10_gap_without_spin_orbit_coupling_eV": 1.52, "spin_orbit_coupling_included": true, "bare_ionisation_energy_eV": 3.83, "bare_electron_affinity_eV": 0.93}, "fit": "2 cells of KAuO₂(010) on 2 of InP(100), with [100] along [001], in 34.6 Å² and 88 atoms; the film is strained by +1.4% and −2.7% in the plane and +0.1% along its normal", "values": {"valence_offset_eV": -1.87, "conduction_offset_eV": -0.36, "work_of_separation_J_per_m2": 0.62, "shortest_distance_across_A": 2.31, "interface_dipole_eV": -3.18, "alignment": "staggered (type II), with the lower conduction edge in KAuO₂ and the higher valence edge in InP"}, "standard_errors": {}, "definitions": {"valence_offset_eV": "The film's valence edge less the substrate's.", "conduction_offset_eV": "The film's conduction edge less the substrate's.", "work_of_separation_J_per_m2": "The energy to part the interface into two relaxed slabs, with the film still strained.", "shortest_distance_across_A": "The shortest distance between an atom of the substrate and one of the film.", "interface_dipole_eV": "How far joining raises the film's levels against the substrate's, from where a common vacuum level puts them."}, "search": ["the learned potential PET-MAD, with D3's dispersion, relaxed 32 placings of 2 pairs of endings, and has a work of separation of 0.70 J/m² for this one", "InP(100) is made neutral by a partly filled outer plane, and ends, before relaxing and in 2 cells of its face, in In, P₂ at 1.5 Å, In₂ at 2.9 Å", "KAuO₂(010) is made neutral by a partly filled outer plane, and ends, before relaxing and in 2 cells of its face, in K, Au₂O₄ at 1.8 Å"], "other_endings": ["in the same DFT with InP ending in P, In₂ at 1.5 Å, P₂ at 2.9 Å, which ranks 0.70 J/m² behind: valence offset +0.48 eV, conduction offset +1.99 eV, dipole −2.27 eV and work of separation 0.25 J/m², with a bare ionisation energy of 6.58 eV for InP and K–P nearest across (its joined cell's furthest atom, of In, moved 0.48 Å; less sure, for charge in r²SCAN's own bands and states deep in a bare slab's gap)"], "bonding": "shortest distance across 2.31 Å (O–In, the film's atom first); contacts within 1.17 times their covalent radii and 0.7 Å of both atoms' shortest: O–In 2.9 per nm² at 2.31 Å, K–P 5.8 per nm² at 3.11–3.13 Å", "structure": {"cell_A": [[4.162, 4.162, 0.0], [-4.162, 4.162, 0.0], [0.0, 0.0, 60.48]], "symbols": "In P P In In P P In In P P In In P P In In P P In In P P In In P P In In P P In K Au O O Au O O K K Au O O Au O O K K Au O O Au O O K K Au O O Au O O K K Au O O Au O O K K Au O O Au O O K K Au O O Au O O K", "substrate_atoms": 32, "positions_from_the_learned_potential_A": [[-0.0, 0.0, 6.63], [0.0, 5.95, 6.83], [0.0, 2.39, 6.83], [-2.08, 6.24, 8.39], [2.08, 6.24, 8.39], [-2.09, 4.16, 9.87], [2.09, 4.16, 9.87], [-0.0, 0.0, 11.34], [0.0, 4.16, 11.34], [-0.0, 6.24, 12.81], [0.0, 2.08, 12.81], [2.08, 2.08, 14.28], [-2.08, 2.08, 14.28], [-2.08, 4.16, 15.75], [2.08, 4.16, 15.75], [-0.0, 0.0, 17.22], [0.0, 4.16, 17.22], [-0.0, 6.24, 18.7], [0.0, 2.08, 18.7], [2.08, 2.08, 20.17], [-2.08, 2.08, 20.17], [-2.08, 4.16, 21.64], [2.08, 4.16, 21.64], [-0.0, 0.0, 23.11], [0.0, 4.16, 23.11], [0.0, 6.24, 24.55], [0.0, 2.08, 24.57], [-2.06, 6.26, 26.05], [2.06, 6.26, 26.04], [-2.3, 4.18, 27.54], [2.28, 4.18, 27.55], [-0.01, 3.99, 28.35], [-2.11, 4.57, 53.85], [-0.03, 2.5, 52.27], [0.05, 4.49, 52.32], [1.96, 2.57, 52.32], [2.05, 4.58, 52.33], [-2.03, 2.41, 52.32], [-0.11, 0.5, 52.32], [-2.11, 4.58, 50.49], [-0.03, 6.66, 50.68], [-0.03, 2.5, 48.79], [0.05, 4.5, 48.8], [1.97, 2.58, 48.8], [2.05, 4.58, 48.79], [-2.03, 2.42, 48.8], [-0.11, 0.49, 48.8], [-2.11, 4.58, 47.05], [-0.02, 6.66, 47.05], [-0.03, 2.5, 45.28], [0.05, 4.5, 45.29], [1.98, 2.58, 45.29], [2.06, 4.58, 45.28], [-2.03, 2.42, 45.29], [-0.1, 0.5, 45.29], [-2.11, 4.58, 43.52], [-0.02, 6.66, 43.52], [-0.03, 2.5, 41.76], [0.05, 4.5, 41.76], [1.98, 2.58, 41.76], [2.06, 4.58, 41.76], [-2.03, 2.42, 41.76], [-0.1, 0.5, 41.76], [-2.11, 4.58, 40.0], [-0.02, 6.66, 40.0], [-0.03, 2.5, 38.24], [0.05, 4.5, 38.24], [1.98, 2.58, 38.24], [2.06, 4.58, 38.24], [-2.03, 2.42, 38.24], [-0.1, 0.5, 38.24], [-2.11, 4.58, 36.48], [-0.02, 6.66, 36.48], [-0.03, 2.51, 34.71], [0.04, 4.51, 34.59], [1.97, 2.58, 34.69], [2.05, 4.59, 34.71], [-2.04, 2.44, 34.73], [-0.11, 0.51, 34.82], [-2.09, 4.63, 32.81], [-0.03, 6.73, 33.1], [-0.12, 2.49, 31.11], [0.01, 4.43, 30.56], [1.88, 2.6, 31.12], [1.94, 4.6, 31.19], [-2.11, 2.44, 31.23], [-0.29, 0.58, 31.63], [0.01, 7.06, 29.69]], "relaxed_positions_A": [[-0.0, 0.0, 6.63], [0.0, 5.95, 6.83], [0.0, 2.39, 6.83], [-2.08, 6.24, 8.39], [2.08, 6.24, 8.39], [-2.09, 4.16, 9.87], [2.09, 4.16, 9.87], [0.0, 0.0, 11.34], [0.0, 4.16, 11.34], [0.0, 6.24, 12.81], [0.0, 2.08, 12.81], [2.08, 2.08, 14.28], [-2.08, 2.08, 14.28], [-2.08, 4.16, 15.75], [2.08, 4.16, 15.75], [0.0, 0.0, 17.22], [0.0, 4.16, 17.22], [0.0, 6.24, 18.7], [0.0, 2.08, 18.7], [2.08, 2.08, 20.17], [-2.08, 2.08, 20.17], [-2.08, 4.16, 21.64], [2.08, 4.16, 21.64], [0.0, 0.0, 23.11], [0.0, 4.16, 23.11], [-0.0, 6.24, 24.56], [-0.0, 2.08, 24.59], [-2.06, 6.28, 26.05], [2.06, 6.28, 26.05], [-2.32, 4.2, 27.58], [2.3, 4.2, 27.58], [-0.02, 4.0, 28.31], [-2.11, 4.55, 53.86], [-0.03, 2.47, 52.28], [0.05, 4.47, 52.33], [1.97, 2.55, 52.33], [2.05, 4.55, 52.34], [-2.02, 2.39, 52.33], [-0.11, 0.48, 52.32], [-2.1, 4.55, 50.5], [-0.02, 6.63, 50.69], [-0.02, 2.47, 48.8], [0.05, 4.48, 48.8], [1.98, 2.55, 48.81], [2.06, 4.56, 48.8], [-2.03, 2.4, 48.8], [-0.1, 0.47, 48.8], [-2.1, 4.56, 47.05], [-0.02, 6.64, 47.05], [-0.02, 2.48, 45.29], [0.06, 4.47, 45.29], [1.98, 2.56, 45.29], [2.06, 4.56, 45.29], [-2.02, 2.39, 45.29], [-0.1, 0.48, 45.29], [-2.1, 4.56, 43.53], [-0.02, 6.64, 43.53], [-0.02, 2.48, 41.77], [0.06, 4.47, 41.77], [1.98, 2.56, 41.77], [2.06, 4.56, 41.77], [-2.02, 2.39, 41.77], [-0.1, 0.48, 41.77], [-2.1, 4.56, 40.01], [-0.02, 6.64, 40.01], [-0.02, 2.48, 38.25], [0.06, 4.47, 38.25], [1.98, 2.56, 38.25], [2.06, 4.56, 38.25], [-2.02, 2.39, 38.25], [-0.1, 0.48, 38.25], [-2.1, 4.56, 36.49], [-0.02, 6.64, 36.49], [-0.03, 2.49, 34.72], [0.05, 4.49, 34.6], [1.97, 2.56, 34.7], [2.05, 4.57, 34.73], [-2.03, 2.41, 34.74], [-0.11, 0.49, 34.84], [-2.09, 4.61, 32.81], [-0.03, 6.7, 33.09], [-0.12, 2.47, 31.15], [0.02, 4.41, 30.58], [1.88, 2.58, 31.16], [1.94, 4.58, 31.21], [-2.11, 2.41, 31.26], [-0.29, 0.57, 31.68], [0.01, 7.04, 29.71]], "largest_force_eV_per_A": 0.067}, "notes_on_the_results": {"warnings": ["InP's bare levels, and so the dipole, are those of its partly filled plane, and may be far from a real surface's. So may the line-up, where the crystals hardly bond.", "KAuO₂'s bare levels, and so the dipole, are those of its partly filled plane, and may be far from a real surface's. So may the line-up, where the crystals hardly bond."]}, "run_times": ["structure search with the learned potential PET-MAD and D3 (88 atoms): 254 s on 16 vCPUs (AMD EPYC).", "r²SCAN+rVV10 potentials and edges of a bulk crystal in our DFT code, 2 runs (2 to 4 atoms): 5 to 13 s each on 16 vCPUs (AMD EPYC, Intel Xeon).", "HSE06 band edges of a bulk crystal in our DFT code, 2 runs (2 to 4 atoms): 8 to 19 s each on 16 vCPUs (Intel Xeon).", "r²SCAN+rVV10 relaxation of a slab in our DFT code, 5 runs (32 to 88 atoms): 36 to 359 s each on 16 vCPUs (AMD EPYC).", "r²SCAN+rVV10 single point of a slab in our DFT code, 5 runs (32 to 88 atoms): 15 to 146 s each on 16 vCPUs (AMD EPYC)."]}